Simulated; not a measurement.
{"formula": "Na2ZnH4", "space_group": "Pnma", "property": "band gap", "method": {"name": "HSE06, without phonons or spin–orbit coupling, but for the values that name the coupling", "program": "dft", "known_error": "In our tests on crystals other than halides to which it gave 4 to 6 eV, HSE06 missed 14 measured band gaps by 0.4 eV on average, nearly always too narrow, and 28 edges of absorption by as much, either way."}, "notes": ["HSE06's band edges were sought on its k-mesh, at points where the ground state's bands lie at or near their edges, and where its own levels pointed to a narrower gap. So a place that symmetry doesn't fix is usually taken from those bands, and is only rough.", "Coordinates of k are in the reciprocal axes of the conventional cell."], "values": {"band_gap_eV": 4.65, "gap_type": "indirect", "valence_top_at": "near k = (0, 0.18, 0)", "conduction_bottom_at": "Γ", "least_direct_gap_eV": 4.7, "least_direct_gap_at": "Γ", "band_gap_with_spin_orbit_eV": 4.65}, "structure": {"cell": {"a": 6.806, "b": 5.421, "c": 9.364}, "sites": [["Na", "4c", -0.0157, 0.25, 0.1925], ["Na", "4c", 0.3314, 0.25, 0.9247], ["Zn", "4c", 0.2833, 0.25, 0.6003], ["H", "4c", 0.01, 0.25, 0.9485], ["H", "4c", 0.142, 0.25, 0.458], ["H", "8d", 0.2378, 0.0062, 0.6966]], "relaxed_in": "r²SCAN", "starting_structure": "a guess, made by putting other elements into another crystal's structure, and relaxing or resizing it with learned potentials"}, "ground_state": {"method": "r²SCAN", "program": "dft", "energy_above_hull_meV_per_atom": 0, "band_gap_eV": 4.06, "magnetic_order": "none"}, "notes_on_the_results": {"notes": ["At their nearest, the two edges' k-points lie 0.21 Å⁻¹ apart.", "Spin–orbit coupling doesn't change the gap in r²SCAN on this structure, and so is taken not to change HSE06's."]}, "run_times": {"this_property": ["HSE06 single point with band energies (28 atoms, 18 k-points, bands at 6 k-points): 15 s on 16 vCPUs (Intel Xeon).", "r²SCAN+SOC single point with band energies (28 atoms, 36 k-points, with a search for the band edges over many further k-points): 15 s on 16 vCPUs (Intel Xeon).", "Together these used 8.0 vCPU-minutes.", "Of these, the runs added for a study of the band edges with spin–orbit coupling (methods run: r²SCAN+SOC) used 4.0 vCPU-minutes.", "A calculation may also rest on runs that weren't added for it."]}}